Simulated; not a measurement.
{"formula": "Fr2AgScF6", "space_group": "Fm-3m", "property": "orbital make-up of the electronic states", "method": {"name": "r²SCAN, with Löwdin's projections of the states", "program": "our DFT code", "known_error": "In our tests on 61 crystals, our DFT code and VASP agreed within 0.05 eV on a centre and 1 point on a share nine times in ten, but another choice of orbitals often changes a share by 10 to 60% of itself, and typically moves a centre by 0.1 eV, or by 0.3 for an early metal's d and 0.7 for a metal's p."}, "notes": ["Our DFT code projects the states on free atoms' orbitals, made orthogonal by Löwdin's method, and our own script averages over energy, so counts and shares are approximate.", "A shell's centre is the mean energy of the middle 80% of its filled states, over all its element's atoms, and its marks are the means around their 10% and 90% points. Its count includes its share of the bonds, so a formally empty shell has one too.", "What a shell has below the lowest energy that is counted, as in the 2s bands of N, O and F, is left out, so its count can be short.", "Energies are from the valence-band top, and states are counted down to −12 eV. A shell may have gaps between its marks, so its centre is a mean and needn't be a level. Weight in a distant band can pull a mark far out, and the centre too.", "The shares of the highest filled and the lowest empty state are means over any states that are degenerate with them. Those within 0.3 eV can differ, since a flatter band nearby can outweigh that state.", "The d shell of Sc is wide enough to take in part of the neighbours' states, so its weight in the filled states can be too high.", "The values leave out spin–orbit coupling.", "The remaining notes are on the crystal's structure and ground state.", "Nearly all the compounds of Fr from which the hull is built are copies of like elements' compounds, so a missing competing phase is likelier than usual.", "r²SCAN puts Cu's and Ag's filled d levels too high, so such a compound's gap is typically 1 to 2 eV too narrow, and can close."], "caution": "Some of these results are doubtful; see the notes after them.", "structure": {"cell": {"a": 9.065}, "sites": [["Fr", "8c", 0.25, 0.25, 0.25], ["Ag", "4a", 0, 0, 0], ["Sc", "4b", 0.5, 0.5, 0.5], ["F", "24e", 0.2761, 0, 0]], "relaxed_in": "r²SCAN", "starting_structure": "a guess, made by putting other elements into another crystal's structure, with its cell estimated from like compounds, by learned potentials and a fit to DFT's volumes"}, "values": {"filled_shells": {"Ag 4d": {"electrons_per_atom": 10.0, "centre_eV": -0.59, "lower_mark_eV": -2.1, "upper_mark_eV": -0.1}, "Sc 3d": {"electrons_per_atom": 1.0, "centre_eV": -3.74, "lower_mark_eV": -5.2, "upper_mark_eV": -2.4}, "F 2p": {"electrons_per_atom": 5.7, "centre_eV": -2.98, "lower_mark_eV": -4.4, "upper_mark_eV": -2.1}}, "shares_within_0.3_eV_of_the_valence_band_top_percent": {"Ag 4d": 83, "F 2p": 15, "Sc 3d": 1, "the rest": 1}, "shares_within_0.3_eV_of_the_conduction_band_bottom_percent": {"F 2p": 5, "the rest": 95}, "shares_of_the_highest_filled_state_percent": {"Ag 4d": 79, "F 2p": 20, "the rest": 1}, "shares_of_the_lowest_empty_state_percent": {"F 2p": 4, "the rest": 96}}, "ground_state": {"method": "r²SCAN", "program": "our DFT code", "energy_above_hull_meV_per_atom": 0, "magnetic_order": "none"}, "notes_on_the_results": {"notes": ["The rest of the states lies in shells that aren't named, such as most elements' outer s, or in no orbital, as between the atoms. At the conduction-band bottom it is so large that the named shells are a poor description. Most metals' empty p shells aren't projected on, so their neighbours' counts and shares take in part of that weight."]}, "run_times": {"this_property": ["Our DFT code, r²SCAN single point with density of states (10 atoms, 5×5×5 k-mesh, 11×11×11 k-mesh for the density of states): 13 s on 16 vCPUs (Intel Xeon)."]}}